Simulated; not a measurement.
{"property": "nucleation of a metal on a surface: a small cluster, flat against heaped", "metal": "Nb", "atoms": 3, "substrate": "monolayer WS₂", "series": ["Nb clusters on monolayer WS₂, by the number of atoms", "Clusters of 3 atoms on monolayer WS₂, by the metal", "Clusters of 3 Nb atoms, by the substrate"], "slab": "It's one free-standing layer. Its cell has 48 atoms.", "method": "Plane-wave PAW DFT in our DFT code, with a dipole correction, a 2×2 k-mesh and 0.03 eV of Gaussian smearing, from which the energies are extrapolated to none. r²SCAN+rVV10 (cutoff 450 eV) chose the structures. PBEsol (420 eV) and rev-vdW-DF2 (420 eV) relaxed those again wherever they give a value, with no wider search. Each of these has its own lattice constant. In our DFT code each final energy had a search for lower electronic states with collinear spins, which doesn't try every magnetic order. There is no spin–orbit, zero-point or thermal term, and no vibrations were calculated. The free atom is in each method's lowest state, which needn't be the real atom's.", "search": "The learned potentials PET-MAD-S v1.6.0 and PET-OMat-S v1.0.0 (with D3) and a third one relaxed 370 random, grown and altered starts, and any that split or came within 4.3 Å of its periodic image was dropped. r²SCAN+rVV10 at 450 eV on a 1×1 k-mesh shifted off Γ began to relax 17 of their low structures, and went on with 8, of which 5 had the full settings. A potential also chose some of the relaxations' steps, but every structure here ends on DFT's own forces (at most 0.06 eV/Å, or 0.08 in the other relaxed methods).", "definitions": "A cluster is heaped if an atom sits on top of others, or stands over 1.2 Å above one and clearly further from the slab, so an upright one counts. Any other is called flat, and can be tilted, puckered or even three-dimensional. Either may be a saddle. One under which a bond of the slab has parted counts apart, as reacted. Reactions, alloying and defects weren't searched for. But for their difference, the energies are of the lower of flat and heaped, and a positive binding is a gain.", "known_errors": "This method missed our own marks against measurements. In r²SCAN+rVV10, dimers' binding on metals had a median error of 47% (0.09 eV; always guessing the measured median gives 34%), too strong in 6 of 14, with the right sign in 10 of 11 changes over 0.1 eV. Lone atoms' binding, nearly all on metals, had a median error of 26% (0.53 eV; always guessing the measured median gives 15%), too strong in 21 of 26, with the right sign in 48 of 62 changes over 0.1 eV. Whether the flat cluster of six is the lower gave the observed wetting in 50 of 59 pairs, and wrongly said 'wets' in 9 and 'does not wet' in 0, while guessing that metals alone are wetted gets 50. No nitride, silica or passivated face was among these. A search of twice the effort from another seed, on 25 random pairs of this sort, ended over 0.1 eV lower for 8 of 129 structures and as much higher for 1 (by at most 1.2 eV, or 11% of that one's binding against free atoms). It found 6 forms that the first hadn't, and missed 3. With a denser mesh (and a metal one layer thicker) or a wider sheet, the binding per atom of 12 clusters of four against free atoms moved by at most 0.09 eV (2%). Heaped less flat moved by at most 0.11 eV (10% of its mean size), but for one case whose new search missed the lowest heap, by 2.0 eV.", "doubts": ["Some of these results are doubtful; see the notes after them."], "energies_eV": {"heaped less flat, for the whole cluster (positive if flat is lower)": {"r²SCAN+rVV10": 1.45}, "binding per atom, against lone adatoms": {"r²SCAN+rVV10": 1.7, "PBEsol": 2.11}, "binding of the last atom, against a lone adatom": {"r²SCAN+rVV10": 3.04, "PBEsol": 3.45}, "energy per atom over the bulk metal": {"r²SCAN+rVV10": 3.01, "PBEsol": 2.92, "rev-vdW-DF2": 2.91}, "binding per atom, against free atoms": {"r²SCAN+rVV10": 3.75, "PBEsol": 4.79, "rev-vdW-DF2": 4.44}}, "agreement_on_the_sign": {"binding per atom, against lone adatoms": "all 3 methods agree"}, "changes_of_form": ["In PBEsol the heaped cluster became flat.", "In rev-vdW-DF2 the heaped cluster became flat."], "structures_in_r²SCAN+rVV10": {"surface_cell_ang": [[12.68, 0.0], [6.34, 10.98]], "flat": {"shape": "planar", "raised_atoms": 0, "distances_between_neighbours_ang": [2.68, 2.68, 2.69], "each_atom's_nearest_in_the_slab_ang": ["S 2.33, S 2.34, S 2.61", "S 2.34, S 2.34, S 2.63", "S 2.33, S 2.34, S 2.61"], "heights_over_the_clean_slab's_highest_atom_but_H_ang": [1.57, 1.57, 1.57], "largest_move_of_a_slab_atom_but_H_ang": 0.2, "bader_charge_e": 2.26, "atoms'_Hirshfeld_moments_muB": [0.8, -0.9, 0.8], "moment_of_the_cell_muB": 1.0, "highest_filled_and_lowest_empty_level_on_the_mesh_from_the_vacuum_eV": [-4.09, -3.89], "binding_within_the_cluster_lifted_off_and_frozen_eV": 5.79, "binding_of_that_frozen_cluster_to_the_slab_eV": 5.47, "distance_to_its_periodic_image_ang": 10.0, "atoms_from_its_middle_ang": ["Nb -1.35 0.77 0.00", "Nb 0.00 -1.55 0.00", "Nb 1.35 0.77 0.00"], "nearest_slab_atoms_ang": ["S 0.00 1.97 -1.48", "S 1.74 -1.01 -1.47", "S -1.74 -1.01 -1.47", "S -3.17 1.82 -1.54", "S 3.17 1.82 -1.54", "S 0.00 -3.67 -1.54", "W 0.00 -1.78 -3.13", "W -1.54 0.88 -3.14", "W 1.54 0.88 -3.14"]}, "heaped": {"shape": "planar", "raised_atoms": 1, "distances_between_neighbours_ang": [2.29, 2.36, 2.5], "each_atom's_nearest_in_the_slab_ang": ["S 2.52", "S 2.54, S 2.57, S 2.58", "S 4.32"], "heights_over_the_clean_slab's_highest_atom_but_H_ang": [2.54, 1.77, 4.19], "largest_move_of_a_slab_atom_but_H_ang": 0.08, "bader_charge_e": 0.91, "atoms'_Hirshfeld_moments_muB": [-0.5, 0.7, 0.7], "moment_of_the_cell_muB": 1.0, "highest_filled_and_lowest_empty_level_on_the_mesh_from_the_vacuum_eV": [-4.09, -3.5], "binding_within_the_cluster_lifted_off_and_frozen_eV": 7.18, "binding_of_that_frozen_cluster_to_the_slab_eV": 2.62, "distance_to_its_periodic_image_ang": 10.8, "atoms_from_its_middle_ang": ["Nb 1.11 0.64 -0.29", "Nb -0.80 -0.53 -1.06", "Nb -0.31 -0.11 1.36"], "nearest_slab_atoms_ang": ["S 0.82 0.40 -2.79", "S -2.46 0.39 -2.79", "S -0.82 -2.43 -2.80", "W -0.82 -0.55 -4.36"]}}, "lone_adatom": {"binding_against_the_free_atom_eV": {"r²SCAN+rVV10": 2.05, "PBEsol": 2.68}, "in_r²SCAN+rVV10": {"each_atom's_nearest_in_the_slab_ang": ["S 2.40, S 2.40, S 2.40"], "heights_over_the_clean_slab's_highest_atom_but_H_ang": [1.49], "largest_move_of_a_slab_atom_but_H_ang": 0.13, "bader_charge_e": 0.98, "atoms'_Hirshfeld_moments_muB": [2.9], "moment_of_the_cell_muB": 5.0, "highest_filled_and_lowest_empty_level_on_the_mesh_from_the_vacuum_eV": [-4.0, -3.28]}}, "free_atom's_unpaired_electrons": {"r²SCAN+rVV10": 5.0, "PBEsol": 5.0, "rev-vdW-DF2": 5.0, "HSE06+D3(BJ)": 5.0, "r²SCAN+rVV10 in VASP": 5.0}, "bulk_metal_cohesive_energy_eV": {"r²SCAN+rVV10": 6.76, "PBEsol": 7.7, "rev-vdW-DF2": 7.34}, "clean_slab_in_r²SCAN+rVV10": {"band_edges_from_the_vacuum_on_a_3x3_mesh_through_Gamma_eV": [-5.95, -3.98]}, "other_runs": "Those of the lone adatom, the clean slab and the other references are in this pair's record of two atoms, and each smaller cluster's in its own.", "notes_on_the_results": {"doubts": ["The lone adatom is only metastable. A separate search found one that stretches or opens a bond of the surface, and is more strongly bound by 1.71 eV in PBEsol (39% of its binding) and 1.63 eV in r²SCAN+rVV10 (44% of its binding).", "The program questioned the state or energy of the free atom in PBEsol (fractionally_occupied_shell) and the free atom in rev-vdW-DF2 (fractionally_occupied_shell)."]}, "run_times": ["relaxations with a learned potential, and not DFT, 4 runs (51 atoms): 1 to 6 s each on one shared H100.", "search for a cluster's structures on the learned potential PET-MAD-S v1.6.0 (51 atoms): 249 s on 8 vCPUs (Intel Xeon).", "search for a cluster's structures on the learned potential PET-OMat-S v1.0.0 (51 atoms): 326 s on 8 vCPUs (AMD EPYC).", "r²SCAN+rVV10 points of a first look at a cluster, in our DFT code, 8 runs (51 atoms): 112 to 855 s each on 8 vCPUs (AMD EPYC, AMD EPYC 9755, Intel Xeon).", "r²SCAN+rVV10 points of a first look at a cluster (first steps chosen on PET-MAD-S v1.6.0, corrected to them), in our DFT code, 4 runs (51 atoms): 217 to 480 s each on 8 vCPUs (AMD EPYC, AMD EPYC 9755, Intel Xeon).", "r²SCAN+rVV10 points of a first look at a cluster (first steps chosen on PET-OMat-S v1.0.0, corrected to them), in our DFT code, 5 runs (51 atoms): 152 to 463 s each on 8 vCPUs (AMD EPYC, AMD EPYC 9755, Intel Xeon).", "r²SCAN+rVV10 points that relax a cluster, in our DFT code, 5 runs (51 atoms): 112 to 786 s each on 8 vCPUs (AMD EPYC, Intel Xeon).", "r²SCAN+rVV10 points that relax a cluster (first steps chosen on PET-OMat-S v1.0.0, corrected to them), in our DFT code, 2 runs (51 atoms): 96 to 775 s each on 8 vCPUs (AMD EPYC).", "r²SCAN+rVV10 points that relax a cluster (first steps chosen on PET-MAD-S v1.6.0, corrected to them), in our DFT code (51 atoms): 548 s on 8 vCPUs (Intel Xeon).", "r²SCAN+rVV10 points that relax a cluster, with the search for lower states, in our DFT code, 3 runs (51 atoms): 420 to 2,639 s each on 16 vCPUs (AMD EPYC, Intel Xeon).", "r²SCAN+rVV10 points that relax a cluster, with the search for lower states (first steps chosen on PET-OMat-S v1.0.0, corrected to them), in our DFT code (51 atoms): 291 s on 16 vCPUs (AMD EPYC).", "r²SCAN+rVV10 points that relax a cluster, with the search for lower states (first steps chosen on PET-MAD-S v1.6.0, corrected to them), in our DFT code (51 atoms): 918 s on 16 vCPUs (Intel Xeon).", "PBEsol points that relax a cluster, with the search for lower states (first steps chosen on PET-OMat-S v1.0.0, corrected to them), in our DFT code (51 atoms): 318 s on 16 vCPUs (AMD EPYC).", "rev-vdW-DF2 points that relax a cluster, with the search for lower states (first steps chosen on PET-OMat-S v1.0.0, corrected to them), in our DFT code (51 atoms): 229 s on 16 vCPUs (AMD EPYC).", "r²SCAN+rVV10 single points of a cluster lifted off its slab, with the search for lower states, in our DFT code, 2 runs (3 atoms): 90 to 426 s each on 8 vCPUs (AMD EPYC).", "PBEsol points that relax a cluster, with the search for lower states, in our DFT code, 2 runs (51 atoms): 252 to 710 s each on 16 vCPUs (AMD EPYC, Intel Xeon).", "rev-vdW-DF2 points that relax a cluster, with the search for lower states, in our DFT code, 2 runs (51 atoms): 393 to 548 s each on 16 vCPUs (AMD EPYC, Intel Xeon)."]}